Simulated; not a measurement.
{"series": "On the (111) face of a fluorite difluoride, a metal atom takes 1 PMe₃", "what_changes": "the compound", "about": "These values are gathered from the members' own records, and the series may have further members that aren't given here. A pair of members is compared in the methods that have both. The methods disagree on it if two put it in opposite orders, each by more than any stated margin, and it's otherwise too close to tell if one is within that margin. Signs are counted likewise. A percentage is null where the mean size is within the margin. Agreement between methods doesn't show that they're right.", "quantities": [{"quantity": "the energy to take up the last ligand, in eV", "methods_and_checks": ["A model of a step in thermal atomic layer etching. Materials and reagents are varied systematically, so this pair needn't be a known or workable etch. Each value is the energy of its equation's right side less the left, so a large positive one is a very unfavourable step. What isn't in square brackets is a gas. Each gas is the one written molecule, though some would condense or form dimers, as those of Al and Ga do strongly. Plane-wave PAW DFT, with no zero-point terms. Learned potentials proposed the structures, r²SCAN+rVV10 converged them, and any other method is a single point on those. RPBE has no dispersion term, so can put a state that dispersion binds, as it does a large adsorbed molecule, far too high. This sort of step hasn't been checked against measurements on surfaces. With two or more ligands on the atom, one search alone can miss a far lower form. "], "members": [{"member": "BaF₂", "note": "[surface] + PMe₃ → [Ba with 1 PMe₃]. PMe₃ is trimethylphosphine.", "r²SCAN+rVV10": -0.58, "HSE06-D3(BJ)": -0.66, "rev-vdW-DF2": -0.46, "RPBE": 0.24, "ωB97M-V": -0.59}, {"member": "CaF₂", "note": "[surface] + PMe₃ → [Ca with 1 PMe₃]. PMe₃ is trimethylphosphine.", "r²SCAN+rVV10": -0.6, "HSE06-D3(BJ)": -0.77, "rev-vdW-DF2": -0.54, "RPBE": -0.07, "ωB97M-V": -0.58}, {"member": "PbF₂", "note": "[surface] + PMe₃ → [Pb with 1 PMe₃]. PMe₃ is trimethylphosphine. The whole face can rebuild to a lower form. Its own record lists a doubt.", "r²SCAN+rVV10": -0.69, "HSE06-D3(BJ)": -0.84, "rev-vdW-DF2": -0.64, "RPBE": -0.16, "ωB97M-V": -0.62}, {"member": "SrF₂", "note": "[surface] + PMe₃ → [Sr with 1 PMe₃]. PMe₃ is trimethylphosphine.", "r²SCAN+rVV10": -0.54, "HSE06-D3(BJ)": -0.7, "rev-vdW-DF2": -0.48, "RPBE": -0.03, "ωB97M-V": -0.53}], "agreement": {"margin": 0.03, "all methods but RPBE": {"on_each_member's_sign": {"agree": 4, "disagree": 0}, "on_each_pair's_order": {"agree": 3, "disagree": 1, "too_close_to_tell": 2}}, "all methods": {"on_each_member's_sign": {"agree": 2, "disagree": 1, "too_close_to_tell": 1}, "on_each_pair's_order": {"agree": 3, "disagree": 1, "too_close_to_tell": 2}}, "HSE06-D3(BJ) against r²SCAN+rVV10": {"on_each_member's_sign": {"agree": 4, "disagree": 0}, "on_each_pair's_order": {"agree": 4, "disagree": 1, "too_close_to_tell": 1}, "mean_difference": -0.14, "mean_absolute_difference_as_percent_of_the_mean_size": 23.2, "mean_absolute_difference_in_changes_between_members_as_percent_of_their_mean_size": 59.6}, "rev-vdW-DF2 against r²SCAN+rVV10": {"on_each_member's_sign": {"agree": 4, "disagree": 0}, "on_each_pair's_order": {"agree": 4, "disagree": 0, "too_close_to_tell": 2}, "mean_difference": 0.0725, "mean_absolute_difference_as_percent_of_the_mean_size": 12.0, "mean_absolute_difference_in_changes_between_members_as_percent_of_their_mean_size": 44.7}, "ωB97M-V against r²SCAN+rVV10": {"on_each_member's_sign": {"agree": 4, "disagree": 0}, "on_each_pair's_order": {"agree": 4, "disagree": 0, "too_close_to_tell": 2}, "mean_difference": 0.0225, "mean_absolute_difference_as_percent_of_the_mean_size": 4.6, "mean_absolute_difference_in_changes_between_members_as_percent_of_their_mean_size": 53.2}, "RPBE against r²SCAN+rVV10": {"on_each_member's_sign": {"agree": 2, "disagree": 1, "too_close_to_tell": 1}, "on_each_pair's_order": {"agree": 4, "disagree": 1, "too_close_to_tell": 1}, "mean_difference": 0.597, "mean_absolute_difference_as_percent_of_the_mean_size": 99.2, "mean_absolute_difference_in_changes_between_members_as_percent_of_their_mean_size": 197.9}}}, {"quantity": "the energy for the atom to leave with its ligands, in eV", "methods_and_checks": ["A model of a step in thermal atomic layer etching. Materials and reagents are varied systematically, so this pair needn't be a known or workable etch. Each value is the energy of its equation's right side less the left, so a large positive one is a very unfavourable step. What isn't in square brackets is a gas. Each gas is the one written molecule, though some would condense or form dimers, as those of Al and Ga do strongly. Plane-wave PAW DFT, with no zero-point terms. Learned potentials proposed the structures, r²SCAN+rVV10 converged them, and any other method is a single point on those. RPBE has no dispersion term, so can put a state that dispersion binds, as it does a large adsorbed molecule, far too high. This sort of step hasn't been checked against measurements on surfaces. With two or more ligands on the atom, one search alone can miss a far lower form. "], "members": [{"member": "BaF₂", "note": "[Ba with 1 PMe₃] → [vacancy] + BaF₂(PMe₃).", "r²SCAN+rVV10": 5.92, "HSE06-D3(BJ)": 5.89, "rev-vdW-DF2": 5.38, "RPBE": 3.71, "ωB97M-V": 6.17}, {"member": "CaF₂", "note": "[Ca with 1 PMe₃] → [vacancy] + CaF₂(PMe₃).", "r²SCAN+rVV10": 6.27, "HSE06-D3(BJ)": 6.33, "rev-vdW-DF2": 5.67, "RPBE": 4.19, "ωB97M-V": 6.4}, {"member": "PbF₂", "note": "[Pb with 1 PMe₃] → [vacancy] + PbF₂(PMe₃). The whole face can rebuild to a lower form. Its own record lists a doubt.", "r²SCAN+rVV10": 2.48, "HSE06-D3(BJ)": 3.04, "rev-vdW-DF2": 3.06, "RPBE": 2.51, "ωB97M-V": 2.6}, {"member": "SrF₂", "note": "[Sr with 1 PMe₃] → [vacancy] + SrF₂(PMe₃).", "r²SCAN+rVV10": 6.55, "HSE06-D3(BJ)": 6.56, "rev-vdW-DF2": 5.99, "RPBE": 4.56, "ωB97M-V": 6.66}], "agreement": {"margin": 0.03, "all methods but RPBE": {"on_each_member's_sign": {"agree": 4, "disagree": 0}, "on_each_pair's_order": {"agree": 6, "disagree": 0}}, "all methods": {"on_each_member's_sign": {"agree": 4, "disagree": 0}, "on_each_pair's_order": {"agree": 6, "disagree": 0}}, "HSE06-D3(BJ) against r²SCAN+rVV10": {"on_each_member's_sign": {"agree": 4, "disagree": 0}, "on_each_pair's_order": {"agree": 6, "disagree": 0}, "mean_difference": 0.15, "mean_absolute_difference_as_percent_of_the_mean_size": 3.1, "mean_absolute_difference_in_changes_between_members_as_percent_of_their_mean_size": 14.5}, "rev-vdW-DF2 against r²SCAN+rVV10": {"on_each_member's_sign": {"agree": 4, "disagree": 0}, "on_each_pair's_order": {"agree": 6, "disagree": 0}, "mean_difference": -0.28, "mean_absolute_difference_as_percent_of_the_mean_size": 10.7, "mean_absolute_difference_in_changes_between_members_as_percent_of_their_mean_size": 28.3}, "ωB97M-V against r²SCAN+rVV10": {"on_each_member's_sign": {"agree": 4, "disagree": 0}, "on_each_pair's_order": {"agree": 6, "disagree": 0}, "mean_difference": 0.153, "mean_absolute_difference_as_percent_of_the_mean_size": 2.9, "mean_absolute_difference_in_changes_between_members_as_percent_of_their_mean_size": 3.4}, "RPBE against r²SCAN+rVV10": {"on_each_member's_sign": {"agree": 4, "disagree": 0}, "on_each_pair's_order": {"agree": 6, "disagree": 0}, "mean_difference": -1.56, "mean_absolute_difference_as_percent_of_the_mean_size": 29.7, "mean_absolute_difference_in_changes_between_members_as_percent_of_their_mean_size": 54.2}}}, {"quantity": "the energy of the whole removal from this site, in eV", "methods_and_checks": ["A model of a step in thermal atomic layer etching. Materials and reagents are varied systematically, so this pair needn't be a known or workable etch. Each value is the energy of its equation's right side less the left, so a large positive one is a very unfavourable step. What isn't in square brackets is a gas. Each gas is the one written molecule, though some would condense or form dimers, as those of Al and Ga do strongly. Plane-wave PAW DFT, with no zero-point terms. Learned potentials proposed the structures, r²SCAN+rVV10 converged them, and any other method is a single point on those. RPBE has no dispersion term, so can put a state that dispersion binds, as it does a large adsorbed molecule, far too high. This sort of step hasn't been checked against measurements on surfaces. With two or more ligands on the atom, one search alone can miss a far lower form. "], "members": [{"member": "BaF₂", "note": "[surface] + PMe₃ → [vacancy] + BaF₂(PMe₃).", "r²SCAN+rVV10": 5.34, "HSE06-D3(BJ)": 5.24, "rev-vdW-DF2": 4.92, "RPBE": 3.96, "ωB97M-V": 5.58}, {"member": "CaF₂", "note": "[surface] + PMe₃ → [vacancy] + CaF₂(PMe₃).", "r²SCAN+rVV10": 5.67, "HSE06-D3(BJ)": 5.56, "rev-vdW-DF2": 5.13, "RPBE": 4.12, "ωB97M-V": 5.81}, {"member": "PbF₂", "note": "[surface] + PMe₃ → [vacancy] + PbF₂(PMe₃). The whole face can rebuild to a lower form. Its own record lists a doubt.", "r²SCAN+rVV10": 1.79, "HSE06-D3(BJ)": 2.19, "rev-vdW-DF2": 2.41, "RPBE": 2.34, "ωB97M-V": 1.98}, {"member": "SrF₂", "note": "[surface] + PMe₃ → [vacancy] + SrF₂(PMe₃).", "r²SCAN+rVV10": 6.01, "HSE06-D3(BJ)": 5.86, "rev-vdW-DF2": 5.51, "RPBE": 4.53, "ωB97M-V": 6.13}], "agreement": {"margin": 0.03, "all methods but RPBE": {"on_each_member's_sign": {"agree": 4, "disagree": 0}, "on_each_pair's_order": {"agree": 6, "disagree": 0}}, "all methods": {"on_each_member's_sign": {"agree": 4, "disagree": 0}, "on_each_pair's_order": {"agree": 6, "disagree": 0}}, "HSE06-D3(BJ) against r²SCAN+rVV10": {"on_each_member's_sign": {"agree": 4, "disagree": 0}, "on_each_pair's_order": {"agree": 6, "disagree": 0}, "mean_difference": 0.01, "mean_absolute_difference_as_percent_of_the_mean_size": 4.0, "mean_absolute_difference_in_changes_between_members_as_percent_of_their_mean_size": 12.8}, "rev-vdW-DF2 against r²SCAN+rVV10": {"on_each_member's_sign": {"agree": 4, "disagree": 0}, "on_each_pair's_order": {"agree": 6, "disagree": 0}, "mean_difference": -0.21, "mean_absolute_difference_as_percent_of_the_mean_size": 11.1, "mean_absolute_difference_in_changes_between_members_as_percent_of_their_mean_size": 27.4}, "ωB97M-V against r²SCAN+rVV10": {"on_each_member's_sign": {"agree": 4, "disagree": 0}, "on_each_pair's_order": {"agree": 6, "disagree": 0}, "mean_difference": 0.172, "mean_absolute_difference_as_percent_of_the_mean_size": 3.7, "mean_absolute_difference_in_changes_between_members_as_percent_of_their_mean_size": 3.2}, "RPBE against r²SCAN+rVV10": {"on_each_member's_sign": {"agree": 4, "disagree": 0}, "on_each_pair's_order": {"agree": 6, "disagree": 0}, "mean_difference": -0.965, "mean_absolute_difference_as_percent_of_the_mean_size": 26.4, "mean_absolute_difference_in_changes_between_members_as_percent_of_their_mean_size": 49.3}}}, {"quantity": "the energy of the whole removal from the bulk crystal, in eV", "methods_and_checks": ["A model of a step in thermal atomic layer etching. Materials and reagents are varied systematically, so this pair needn't be a known or workable etch. Each value is the energy of its equation's right side less the left, so a large positive one is a very unfavourable step. What isn't in square brackets is a gas. Each gas is the one written molecule, though some would condense or form dimers, as those of Al and Ga do strongly. Plane-wave PAW DFT, with no zero-point terms. Learned potentials proposed the structures, r²SCAN+rVV10 converged them, and any other method is a single point on those. RPBE has no dispersion term, so can put a state that dispersion binds, as it does a large adsorbed molecule, far too high. This sort of step hasn't been checked against measurements on surfaces. With two or more ligands on the atom, one search alone can miss a far lower form. "], "members": [{"member": "BaF₂", "note": "[Ba's share of the crystal] + PMe₃ → BaF₂(PMe₃).", "r²SCAN+rVV10": 3.4, "HSE06-D3(BJ)": 3.39, "rev-vdW-DF2": 3.11, "RPBE": 2.45, "ωB97M-V": 3.54}, {"member": "CaF₂", "note": "[Ca's share of the crystal] + PMe₃ → CaF₂(PMe₃).", "r²SCAN+rVV10": 3.74, "HSE06-D3(BJ)": 3.67, "rev-vdW-DF2": 3.34, "RPBE": 2.57, "ωB97M-V": 3.76}, {"member": "PbF₂", "note": "[Pb's share of the crystal] + PMe₃ → PbF₂(PMe₃). Its own record lists a doubt.", "r²SCAN+rVV10": 1.52, "HSE06-D3(BJ)": 1.45, "rev-vdW-DF2": 1.39, "RPBE": 0.81, "ωB97M-V": 1.61}, {"member": "SrF₂", "note": "[Sr's share of the crystal] + PMe₃ → SrF₂(PMe₃).", "r²SCAN+rVV10": 3.85, "HSE06-D3(BJ)": 3.79, "rev-vdW-DF2": 3.49, "RPBE": 2.77, "ωB97M-V": 3.89}], "agreement": {"margin": 0.03, "all methods but RPBE": {"on_each_member's_sign": {"agree": 4, "disagree": 0}, "on_each_pair's_order": {"agree": 6, "disagree": 0}}, "all methods": {"on_each_member's_sign": {"agree": 4, "disagree": 0}, "on_each_pair's_order": {"agree": 6, "disagree": 0}}, "HSE06-D3(BJ) against r²SCAN+rVV10": {"on_each_member's_sign": {"agree": 4, "disagree": 0}, "on_each_pair's_order": {"agree": 6, "disagree": 0}, "mean_difference": -0.0525, "mean_absolute_difference_as_percent_of_the_mean_size": 1.7, "mean_absolute_difference_in_changes_between_members_as_percent_of_their_mean_size": 2.6}, "rev-vdW-DF2 against r²SCAN+rVV10": {"on_each_member's_sign": {"agree": 4, "disagree": 0}, "on_each_pair's_order": {"agree": 6, "disagree": 0}, "mean_difference": -0.295, "mean_absolute_difference_as_percent_of_the_mean_size": 9.4, "mean_absolute_difference_in_changes_between_members_as_percent_of_their_mean_size": 12.0}, "ωB97M-V against r²SCAN+rVV10": {"on_each_member's_sign": {"agree": 4, "disagree": 0}, "on_each_pair's_order": {"agree": 6, "disagree": 0}, "mean_difference": 0.0725, "mean_absolute_difference_as_percent_of_the_mean_size": 2.3, "mean_absolute_difference_in_changes_between_members_as_percent_of_their_mean_size": 5.6}, "RPBE against r²SCAN+rVV10": {"on_each_member's_sign": {"agree": 4, "disagree": 0}, "on_each_pair's_order": {"agree": 6, "disagree": 0}, "mean_difference": -0.978, "mean_absolute_difference_as_percent_of_the_mean_size": 31.3, "mean_absolute_difference_in_changes_between_members_as_percent_of_their_mean_size": 20.6}}}]}